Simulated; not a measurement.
{"property": "nucleation of a metal on a surface: a small cluster, flat against heaped", "metal": "Nb", "atoms": 2, "substrate": "bare θ-TaN(0001), ending in Ta", "series": ["Nb clusters on bare θ-TaN(0001), ending in Ta, by the number of atoms", "Clusters of 2 atoms on bare θ-TaN(0001), ending in Ta, by the metal", "Clusters of 2 Nb atoms, by the substrate"], "slab": "The slab was cut from the bulk crystal, with 7 atomic layers, and Ta outermost on both sides. The lowest 3 are held at the bulk's places. Its cell has 84 atoms. θ-TaN has the structure of WC, and isn't the usual hexagonal phase, ε. Barrier films are mostly cubic or amorphous.", "method": "Plane-wave PAW DFT, with a dipole correction, a 3×3 k-mesh and 0.15 eV of Gaussian smearing, from which the energies are extrapolated to none. PBEsol (cutoff 510 eV) chose the structures. r²SCAN+rVV10 (510 eV) and RPBE (510 eV) relaxed those again wherever they give a value, with no wider search. All are on r²SCAN+rVV10's lattice. In the DFT code each final energy had a search for lower electronic states with collinear spins, which doesn't try every magnetic order. There is no spin–orbit, zero-point or thermal term, and no vibrations were calculated. The free atom is in each method's lowest state, which needn't be the real atom's.", "search": "The learned potentials PET-MAD-S v1.6.0 and PET-OMat-S v1.0.0 (with D3) and a third one relaxed 350 random, grown and altered starts, and any that split or came within 4.3 Å of its periodic image was dropped. PBEsol at 450 eV on a 2×2 k-mesh shifted off Γ began to relax 5 of their low structures, and went on with 2, of which 1 had the full settings. A potential also chose some of the relaxations' steps, but every structure here ends on DFT's own forces (at most 0.06 eV/Å, or 0.08 in the other relaxed methods).", "definitions": "A cluster is heaped if an atom sits on top of others, or stands over 1.2 Å above one and clearly further from the slab, so an upright one counts. Any other is called flat, and can be tilted, puckered or even three-dimensional. Either may be a saddle. One under which a bond of the slab has parted counts apart, as reacted. Reactions, alloying and defects weren't searched for. But for their difference, the energies are of the lower of flat and heaped, and a positive binding is a gain.", "known_errors": "This method missed our own marks against measurements. In r²SCAN+rVV10, dimers' binding on metals had a median error of 47% (0.09 eV; always guessing the measured median gives 34%), too strong in 6 of 14, with the right sign in 10 of 11 changes over 0.1 eV. Lone atoms' binding, nearly all on metals, had a median error of 26% (0.53 eV; always guessing the measured median gives 15%), too strong in 21 of 26, with the right sign in 48 of 62 changes over 0.1 eV. Whether the flat cluster of six is the lower gave the observed wetting in 50 of 59 pairs, and wrongly said 'wets' in 9 and 'does not wet' in 0, while guessing that metals alone are wetted gets 50. No nitride, silica or passivated face was among these. A search of twice the effort from another seed, on 25 random pairs of this sort, ended over 0.1 eV lower for 8 of 129 structures and as much higher for 1 (by at most 1.2 eV, or 11% of that one's binding against free atoms). It found 6 forms that the first hadn't, and missed 3. With a denser mesh (and a metal one layer thicker) or a wider sheet, the binding per atom of 12 clusters of four against free atoms moved by at most 0.09 eV (2%). Heaped less flat moved by at most 0.11 eV (10% of its mean size), but for one case whose new search missed the lowest heap, by 2.0 eV.", "doubts": ["Some of these results are doubtful; see the notes after them."], "energies_eV": {"binding per atom, against lone adatoms": {"PBEsol": 0.58, "r²SCAN+rVV10": 0.25, "RPBE": 0.43}, "binding of the last atom, against a lone adatom": {"PBEsol": 1.15, "r²SCAN+rVV10": 0.51, "RPBE": 0.86}, "energy per atom over the bulk metal": {"PBEsol": 0.53, "r²SCAN+rVV10": 0.37, "RPBE": 0.35}, "binding per atom, against free atoms": {"PBEsol": 7.18, "r²SCAN+rVV10": 6.39, "RPBE": 6.03}}, "agreement_on_the_sign": {"binding per atom, against lone adatoms": "all 3 methods agree"}, "forms_not_found": {"heaped": "The potentials' search gave no heaped structure, so DFT tried none."}, "structures_in_PBEsol": {"surface_cell_ang": [[10.15, 0.0], [-5.07, 8.79]], "flat": {"shape": "a line", "raised_atoms": 0, "distances_between_neighbours_ang": [2.29], "each_atom's_nearest_in_the_slab_ang": ["Ta 2.59, Ta 2.89, Ta 2.89", "Ta 2.64, Ta 2.82, Ta 2.82"], "heights_over_the_clean_slab's_highest_atom_but_H_ang": [2.19, 2.14], "largest_move_of_a_slab_atom_but_H_ang": 0.06, "bader_charge_e": -0.13, "atoms'_Hirshfeld_moments_muB": [0.0, 0.0], "moment_of_the_cell_muB": 0.0, "work_function_eV": 3.75, "binding_within_the_cluster_lifted_off_and_frozen_eV": 4.62, "binding_of_that_frozen_cluster_to_the_slab_eV": 9.74, "distance_to_its_periodic_image_ang": 7.9, "atoms_from_its_middle_ang": ["Nb 1.14 0.00 0.03", "Nb -1.14 0.00 -0.03"], "nearest_slab_atoms_ang": ["Ta 2.50 0.00 -2.19", "Ta -2.64 0.00 -2.20", "Ta -0.04 -1.47 -2.16", "Ta -0.04 1.47 -2.16"]}}, "lone_adatom": {"binding_against_the_free_atom_eV": {"PBEsol": 6.6, "r²SCAN+rVV10": 6.14, "RPBE": 5.6}, "in_PBEsol": {"each_atom's_nearest_in_the_slab_ang": ["Ta 2.65, Ta 2.66, Ta 2.66"], "heights_over_the_clean_slab's_highest_atom_but_H_ang": [1.99], "largest_move_of_a_slab_atom_but_H_ang": 0.05, "bader_charge_e": -0.03, "atoms'_Hirshfeld_moments_muB": [0.8], "moment_of_the_cell_muB": 0.9, "work_function_eV": 4.26}}, "free_atom's_unpaired_electrons": {"PBEsol": 5.0, "r²SCAN+rVV10": 5.0, "RPBE": 5.0}, "bulk_metal_cohesive_energy_eV": {"PBEsol": 7.7, "r²SCAN+rVV10": 6.76, "RPBE": 6.39}, "clean_slab_in_PBEsol": {"work_function_eV": 5.13}, "notes_on_the_results": {"doubts": ["The program questioned the state or energy of the lone adatom in r²SCAN+rVV10 (unconfirmed_state), the free atom in PBEsol (fractionally_occupied_shell) and the clean slab in r²SCAN+rVV10 (lower_energy_magnetic_state, unconfirmed_state).", "The clean slab is magnetic in r²SCAN+rVV10, which may be an artefact, and the energies there include whatever of that magnetism the metal quenches."]}, "run_times": ["relaxations with a learned potential, and not DFT, 5 runs (85 to 86 atoms): 1 to 8 s each on one shared H100.", "search for a cluster's structures on the learned potential PET-MAD-S v1.6.0, 2 runs (85 to 86 atoms): 123 to 305 s each on 8 vCPUs (Intel Xeon).", "search for a cluster's structures on the learned potential PET-OMat-S v1.0.0, 2 runs (85 to 86 atoms): 141 to 291 s each on 8 vCPUs (AMD EPYC).", "PBEsol points of a first look at a cluster, in the DFT code, 5 runs (85 to 86 atoms): 97 to 132 s each on 8 vCPUs (AMD EPYC, AMD EPYC 9755).", "PBEsol points of a first look at a cluster (first steps chosen on PET-MAD-S v1.6.0, corrected to them), in the DFT code, 4 runs (85 to 86 atoms): 86 to 204 s each on 8 vCPUs (AMD EPYC, AMD EPYC 9755).", "PBEsol points of a first look at a cluster (first steps chosen on PET-OMat-S v1.0.0, corrected to them), in the DFT code, 2 runs (85 to 86 atoms): 102 to 125 s each on 8 vCPUs (AMD EPYC, AMD EPYC 9755).", "PBEsol points that relax a cluster (first steps chosen on PET-MAD-S v1.6.0, corrected to them), in the DFT code, 4 runs (85 to 86 atoms): 167 to 584 s each on 8 vCPUs (AMD EPYC, Intel Xeon).", "PBEsol points that relax a cluster, with the search for lower states (first steps chosen on PET-MAD-S v1.6.0, corrected to them), in the DFT code, 2 runs (85 to 86 atoms): 1,454 to 1,984 s each on 16 vCPUs (AMD EPYC, Intel Xeon).", "r²SCAN+rVV10 points that relax a cluster, with the search for lower states (first steps chosen on PET-MAD-S v1.6.0, corrected to them), in the DFT code, 2 runs (85 to 86 atoms): 3,700 to 4,198 s each on 16 vCPUs (AMD EPYC).", "RPBE points that relax a cluster, with the search for lower states (first steps chosen on PET-MAD-S v1.6.0, corrected to them), in the DFT code, 2 runs (85 to 86 atoms): 761 to 1,770 s each on 16 vCPUs (AMD EPYC).", "PBEsol single points of a cluster lifted off its slab, with the search for lower states, in the DFT code (2 atoms): 18 s on 8 vCPUs (AMD EPYC 9755).", "r²SCAN+rVV10 relaxation of a clean slab (84 atoms): 3,767 s on 16 vCPUs (AMD EPYC).", "PBEsol relaxation of a clean slab, 2 runs (84 atoms): 87 to 429 s each on 16 vCPUs (AMD EPYC).", "test of whether clusters break a slab's bonds, on the learned potential PET-MAD-S v1.6.0 (88 atoms): 96 s on 4 vCPUs (Intel Xeon).", "test of whether clusters break a slab's bonds, on the learned potential PET-OMat-S v1.0.0 (88 atoms): 89 s on 4 vCPUs (Intel Xeon).", "drawing of a cluster's random starts, 14 runs (85 to 90 atoms): 3 to 7 s each on 4 vCPUs (Intel Xeon).", "PBEsol points that relax a cluster (first steps chosen on PET-OMat-S v1.0.0, corrected to them), in the DFT code (85 atoms): 207 s on 8 vCPUs (Intel Xeon).", "RPBE relaxation of a clean slab, 2 runs (84 atoms): 118 to 482 s each on 16 vCPUs (AMD EPYC).", "PBEsol single point of a clean slab, with the search for lower states, in the DFT code (84 atoms): 392 s on 16 vCPUs (AMD EPYC).", "PBEsol states of a free atom in the DFT code (1 atoms): 17 s on 8 vCPUs (AMD EPYC).", "PBEsol relaxation of a bulk metal in the DFT code (1 atoms): 14 s on 8 vCPUs (AMD EPYC).", "r²SCAN+rVV10 single point of a clean slab, with the search for lower states, in the DFT code (84 atoms): 2,877 s on 16 vCPUs (AMD EPYC).", "r²SCAN+rVV10 states of a free atom in the DFT code (1 atoms): 89 s on 8 vCPUs (AMD EPYC).", "r²SCAN+rVV10 relaxation of a bulk metal in the DFT code (1 atoms): 17 s on 8 vCPUs (AMD EPYC).", "RPBE single point of a clean slab, with the search for lower states, in the DFT code (84 atoms): 492 s on 16 vCPUs (AMD EPYC).", "RPBE states of a free atom in the DFT code (1 atoms): 28 s on 8 vCPUs (AMD EPYC).", "RPBE relaxation of a bulk metal in the DFT code (1 atoms): 11 s on 8 vCPUs (AMD EPYC)."]}